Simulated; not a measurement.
{"formula": "Sc5Rh6Cu", "space_group": "Immm", "property": "Bader charges", "method": {"name": "r²SCAN, with Bader's analysis of the density", "program": "our DFT code", "known_error": "In our tests on over 100 crystals, our DFT code's and VASP's mean charges of an element differed by 0.01 e in the median, and by about 0.3 e at most, in perchlorates, where our DFT code's match a calculation with all the electrons."}, "notes": ["Sites are numbered by element in the order of the structure's list, and are given only where an element's atoms differ by 0.05 e or more.", "A Bader charge is not an oxidation state: in a salt it's usually smaller, and in an alloy it also counts how the atoms share the space.", "Our own script averages the atoms' charges, and gives any maximum of the density on a bond between two like atoms of a non-metal or metalloid to those atoms.", "Electrons between the atoms, as in an electride, count as an atom's unless the density has a maximum there."], "values": {"mean_charges_e": {"Sc": 1.56, "Rh": -1.29, "Cu": -0.06}, "charges_of_unlike_sites_e": {"Rh1": -1.21, "Rh2": -1.33}, "mean_basin_volumes_Å3": {"Sc": 9.8, "Rh": 21.2, "Cu": 13.2}}, "structure": {"cell": {"a": 4.439, "b": 6.397, "c": 13.342}, "sites": [["Sc", "2a", 0, 0, 0], ["Sc", "4i", 0, 0, 0.3473], ["Sc", "4j", 0.5, 0, 0.1715], ["Rh", "4h", 0, 0.2584, 0.5], ["Rh", "8l", 0, 0.2492, 0.1661], ["Cu", "2d", 0.5, 0, 0.5]], "relaxed_in": "r²SCAN", "starting_structure": "a guess, made by putting other elements into another crystal's structure, and relaxing or resizing it with learned potentials"}, "ground_state": {"method": "r²SCAN", "program": "our DFT code", "energy_above_hull_meV_per_atom": 0, "magnetic_order": "none"}, "run_times": {"this_property": ["Our DFT code, r²SCAN single point with Bader charges (12 atoms, 480 k-points): 16 s on 16 vCPUs (AMD EPYC)."]}}